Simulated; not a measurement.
{"formula": "Ba6Ag16N", "space_group": "Im-3m", "property": "orbital make-up of the electronic states", "method": {"name": "r²SCAN, with Löwdin's projections of the states", "program": "our DFT code", "known_error": "In our tests on 61 crystals, our DFT code and VASP agreed within 0.05 eV on a centre and 1 point on a share nine times in ten, but another choice of orbitals often changes a share by 10 to 60% of itself, and typically moves a centre by 0.1 eV, or by 0.3 for an early metal's d and 0.7 for a metal's p."}, "notes": ["Our DFT code projects the states on free atoms' orbitals, made orthogonal by Löwdin's method, and our own script averages over energy, so counts and shares are approximate.", "A shell's centre is the mean energy of the middle 80% of its filled states, over all its element's atoms, and its marks are the means around their 10% and 90% points. Its count includes its share of the bonds, so a formally empty shell has one too.", "What a shell has below the lowest energy that is counted, as in the 2s bands of N, O and F, is left out, so its count can be short.", "Energies are from the Fermi level, and states are counted down to −12 eV, or −17 for Ba 5p. A shell may have gaps between its marks, so its centre is a mean and needn't be a level. Weight in a distant band can pull a mark far out, and the centre too.", "Densities of states are of both spins, and are converged to about 5%, except beside narrow peaks and in dips. Those at the Fermi level are averaged over about 0.1 eV, so beside a steep edge they take in its tail.", "The empty d shell of Ba is projected on for the shares, and not for the counts.", "The d shell of Ba is wide enough to take in part of the neighbours' states, so its weight at the Fermi level can be too high.", "These states are calculated without spin–orbit coupling, which would split Ba 5p."], "caution": "Some of these results are doubtful; see the notes after them.", "values": {"filled_shells": {"Ba 5p": {"electrons_per_atom": 6.0, "centre_eV": -14.14, "lower_mark_eV": -14.5, "upper_mark_eV": -13.6}, "Ag 4d": {"electrons_per_atom": 9.9, "centre_eV": -5.02, "lower_mark_eV": -6.0, "upper_mark_eV": -4.0}, "N 2p": {"electrons_per_atom": 4.7, "centre_eV": -1.99, "lower_mark_eV": -2.3, "upper_mark_eV": -1.5}}, "states_at_the_fermi_level_per_eV_per_atom": 0.29, "mean_states_per_eV_per_atom_in_ranges_from_the_fermi_level": {"−1.5 to 0 eV": 0.24, "−0.3 to 0 eV": 0.19, "0 to 0.3 eV": 0.37, "0 to 1.5 eV": 0.61}, "shares_at_the_fermi_level_percent": {"Ba 5d": 33, "Ag 4d": 7, "N 2p": 2, "the rest": 59}, "states_at_the_fermi_level_per_eV_per_atom_of_its_element": {"Ba 5d": 0.37, "Ag 4d": 0.029, "N 2p": 0.11}}, "structure": {"cell": {"a": 10.316}, "sites": [["Ba", "12e", 0.2683, 0, 0], ["Ag", "8c", 0.25, 0.25, 0.25], ["Ag", "24h", 0, 0.3325, 0.3325], ["N", "2a", 0, 0, 0]], "relaxed_in": "r²SCAN", "starting_structure": "a guess, made by putting other elements into another crystal's structure, and relaxing or resizing it with learned potentials"}, "ground_state": {"method": "r²SCAN", "program": "our DFT code", "energy_above_hull_meV_per_atom": 16, "magnetic_order": "none"}, "notes_on_the_results": {"notes": ["Within 1.5 eV of the Fermi level the density of states, per eV and atom and averaged over about 0.1 eV, is highest (0.94) at +0.70 eV. It stays above half of that from +0.28 to +1.23 eV. Within 1.5 eV of the Fermi level it is lowest (0.16) at −0.20 eV.", "The rest of the states lies in shells that aren't named, such as most elements' outer s, or in no orbital, as between the atoms. At the Fermi level it is so large that the named shells are a poor description. Most metals' empty p shells aren't projected on, so their neighbours' counts and shares take in part of that weight."]}, "run_times": {"this_property": ["Our DFT code, r²SCAN single point with density of states, 2 runs (23 atoms, 5×5×5 k-mesh, 9×9×9 k-mesh for the density of states): 34 to 67 s each on 16 vCPUs.", "Of these, the runs added for the analysis of the shells (methods run: r²SCAN) used 18 vCPU-minutes.", "Of these, the runs added for the analysis of the Fermi level (methods run: r²SCAN) used 9.1 vCPU-minutes.", "A calculation may also rest on runs that weren't added for it."]}}